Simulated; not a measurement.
{"formula": "NbMoPt6", "space_group": "Pmm2", "property": "orbital make-up of the electronic states", "method": {"name": "r²SCAN, with Löwdin's projections of the states", "program": "our DFT code", "known_error": "In our tests on 61 crystals, our DFT code and VASP agreed within 0.05 eV on a centre and 1 point on a share nine times in ten, but another choice of orbitals often changes a share by 10 to 60% of itself, and typically moves a centre by 0.1 eV, or by 0.3 for an early metal's d and 0.7 for a metal's p."}, "notes": ["Our DFT code projects the states on free atoms' orbitals, made orthogonal by Löwdin's method, and our own script averages over energy, so counts and shares are approximate.", "A shell's centre is the mean energy of the middle 80% of its filled states, over all its element's atoms, and its marks are the means around their 10% and 90% points. Its count includes its share of the bonds, so a formally empty shell has one too.", "Energies are from the Fermi level, and states are counted down to −12 eV, or −17 for Nb 4d and Mo 4d. A shell may have gaps between its marks, so its centre is a mean and needn't be a level. Weight in a distant band can pull a mark far out, and the centre too.", "Densities of states are of both spins, and are converged to about 5%, except beside narrow peaks and in dips. Those at the Fermi level are averaged over about 0.1 eV, so beside a steep edge they take in its tail.", "The rest of the states lies in shells that aren't named, such as most elements' outer s, or in no orbital, as between the atoms. Most metals' empty p shells aren't projected on, so their neighbours' counts and shares take in part of that weight.", "These states are calculated without spin–orbit coupling, which would split Pt 5d."], "values": {"filled_shells": {"Nb 4d": {"electrons_per_atom": 4.1, "centre_eV": -3.6, "lower_mark_eV": -6.7, "upper_mark_eV": -0.9}, "Mo 4d": {"electrons_per_atom": 5.1, "centre_eV": -3.28, "lower_mark_eV": -6.5, "upper_mark_eV": -0.5}, "Pt 5d": {"electrons_per_atom": 8.9, "centre_eV": -3.89, "lower_mark_eV": -6.3, "upper_mark_eV": -1.2}}, "states_at_the_fermi_level_per_eV_per_atom": 0.55, "mean_states_per_eV_per_atom_in_ranges_from_the_fermi_level": {"−1.5 to 0 eV": 0.77, "−0.3 to 0 eV": 0.61, "0 to 0.3 eV": 0.52, "0 to 1.5 eV": 0.79}, "shares_at_the_fermi_level_percent": {"Pt 5d": 48, "Mo 4d": 26, "Nb 4d": 12, "the rest": 14}, "states_at_the_fermi_level_per_eV_per_atom_of_its_element": {"Nb 4d": 0.52, "Mo 4d": 1.14, "Pt 5d": 0.35}}, "structure": {"cell": {"a": 4.58, "b": 5.526, "c": 4.874}, "sites": [["Nb", "1a", 0, 0, 0], ["Mo", "1d", 0.5, 0.5, 0.3186], ["Pt", "1b", 0, 0.5, 0.0118], ["Pt", "1c", 0.5, 0, 0.3166], ["Pt", "2g", 0, 0.2533, 0.4967], ["Pt", "2h", 0.5, 0.2525, 0.8227]], "relaxed_in": "r²SCAN", "starting_structure": "a guess, made by putting other elements into another crystal's structure, and relaxing or resizing it with learned potentials"}, "ground_state": {"method": "r²SCAN", "program": "our DFT code", "energy_above_hull_meV_per_atom": 11, "magnetic_order": "none"}, "notes_on_the_results": {"notes": ["Within 1.5 eV of the Fermi level the density of states, per eV and atom and averaged over about 0.1 eV, is highest (1.25) at +1.30 eV. Within 1.5 eV of the Fermi level it is lowest (0.51) at +0.20 eV."]}, "run_times": {"this_property": ["Our DFT code, r²SCAN single point with density of states (8 atoms, 392 k-points, 2,352-point k-mesh for the density of states): 45 s on 16 vCPUs (AMD EPYC)."]}}